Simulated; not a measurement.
{"subject": "Diffusion of S along the Σ9 (114)[1-10] symmetric tilt boundary of Mo (bcc)", "series": ["Solutes and the host's own atoms diffusing along the Σ9 (114)[1-10] symmetric tilt boundary of Mo (bcc), in which the moving element changes", "Diffusion of S along grain boundaries of Mo (bcc), in which the boundary changes", "Diffusion of S along the Σ9 (114)[1-10] symmetric tilt boundary of metals, in which the host changes"], "method": "Plane-wave PAW r²SCAN, at a cutoff of 450 eV, with no spin–orbit coupling, zero-point energy, tunnelling or entropy. The periodic cell has 144 sites and one defect, 8.9 Å from its images. Its size is fixed, as are the atoms at its second boundary, 13.6 Å away. The perfect crystal's cell has 128 sites, and meshes that are about as dense. A learned potential proposed the defect's forms and the hops between them, some of several atoms at once, within about 4.5 Å of the boundary. An optimiser of ours then relaxed on r²SCAN's forces the forms that might be lowest, and the forms and saddles of the lowest routes, aiming at 0.03 eV/Å, on 5 k-points and with a Gaussian smearing of 0.25 eV. Those runs had no spin. It passed by those of the host's hops that the potential, corrected by the case's DFT results, put about 0.3 eV or more under their route's top. For some lesser hop it found only a path that stays under the route's top, and no saddle. Hops in which atoms pass from site to site in a ring round the cell were left out. Each relaxed hop was traced from end to end, in steps that move no atom by more than about 1 Å, so a short one may have no points but its ends and its top. No frequencies were calculated. Each energy is a single point on 24 k-points, with a search for lower electronic states, extrapolated from a smearing of 0.15 eV. There the program solves a few k-points and interpolates to the rest, and the search's trials take a coarser mesh. The other methods are such single points on r²SCAN's deciding structures, on 24 k-points, scaled to their own volume of Mo: PBEsol (300 eV, lengths × 0.9932) and RPBE (300 eV, lengths × 1.008). Lengths, charges and moments are r²SCAN's. A route is a chain of hops that carries S on without end, at least partly along the named direction, and its migration barrier is its highest point over that defect's lowest form. A guest and its vacancy or extra atom travel together, within about half the cell's width, so routes on which they part are left out. Each activation energy counts from the lowest state in its own cell, so where the boundary binds the mover it can have a higher one than the crystal and still carry more. An activation energy adds the cost of forming that defect from the lowest state of S in the same cell, with the host's atoms taken from or given to the perfect crystal.", "known_errors": "In random cases without a gap, a second search, twice as hard and on another potential, changed the easiest direction's value by 0.03 eV on average (2% of the mean value), and by over 0.1 eV in 4 of 32, and the other direction's by 0.02 eV on average (1% of the mean value), and by over 0.1 eV in 3 of 32. In tests, mostly of metals' grain boundaries, a new search in a cell of about twice the area changed the easiest direction's value by 0.15 eV on average (8% of the mean value), and by over 0.1 eV in 7 of 12, and the other direction's by 0.13 eV on average (6% of the mean value), and by over 0.1 eV in 3 of 11. One ordered boundary or interface at 0 K isn't a real one, which is more disordered and has many routes.", "lab_check": "This sort missed its lab check, of activation energies in metals. Differences between guests in one metal were off by 0.41 eV, or 148% of their measured size. Differences between metals' self-diffusion were off by 0.50 eV, or 54% of their measured size. Most guests' measurements are of the triple product, which includes segregation, and were compared with the route's top over the guest in the perfect crystal. The median of three of our higher-energy boundaries stood for a polycrystal. Each was taken in its easiest direction, though a real polycrystal needs the harder ones too.", "clean_boundary": {"method": "r²SCAN", "crystal": "bcc", "sigma": 9, "disorientation_deg": 38.94, "energy_J_m2": 2.092, "excess_volume_A": 0.28, "work_of_separation_J_m2": 4.62, "roomiest_hole_radius_A": 2.16, "roomiest_hole_radius_in_the_bulk_A": 1.76, "repeat_in_coincidence_cells": 1, "found_by": "A search of 4,079 trials on interatomic potentials, ranked by the learned PET-MAD, varied the grains' slide, the boundary's number of atoms and its repeat, at the crystal's composition. r²SCAN relaxed the lowest candidates, and this is the lowest of those that ended soundly, or the simplest that ties with it."}, "doubts": ["Some of these results are doubtful; see the notes after them."], "in_the_perfect_crystal": [{"defect": "S on a site", "searched": {"PET-MAD": {"starts": 5, "forms": 1}, "r²SCAN": {"forms": 1}}, "forms": [{"form": "A", "S": {"neighbours_A": {"Mo": [2.55, 2.57, 2.59, 2.61, 2.82, 2.85, 2.87, 2.9, 2.97, 3.16, 3.17]}, "next_atom_beyond_those_A": 3.2, "Voronoi_volume_A3": 15.5, "from_the_nearest_Mo_site_A": 0.23, "Bader_charge_e": -1.05}, "over_the_lowest_form_eV": {"r²SCAN": 0.0}}], "lowest_form_over_the_lowest_state_of_S_here_eV": {"r²SCAN": 0.0, "PBEsol": 0.0, "RPBE": 0.0}}, {"defect": "S in place of Mo, with one Mo vacancy", "not_calculated": "The learned potential put this defect's forms, and any routes that it found, over 1 eV above another's."}, {"defect": "S as an interstitial, or on a site beside an interstitial Mo atom", "searched": {"PET-MAD": {"starts": 35, "forms": 1, "paths": 18}, "r²SCAN": {"forms": 1, "paths": 1}}, "forms": [{"form": "A", "S": {"neighbours_A": {"Mo": [2.14, 2.14, 2.3, 2.3, 2.3, 2.3]}, "next_atom_beyond_those_A": 3.56, "Voronoi_volume_A3": 11.3, "from_the_nearest_Mo_site_A": 1.57, "Bader_charge_e": -1.26}, "over_the_lowest_form_eV": {"r²SCAN": 0.0}}], "lowest_form_over_the_lowest_state_of_S_here_eV": {"r²SCAN": 2.59, "PBEsol": 2.84, "RPBE": 2.5}, "main_hops": [{"hop": 1, "between_forms": ["A", "A"], "atoms_that_move_A": [["S", 1.58]], "S_at_the_top": {"neighbours_A": {"Mo": [2.15, 2.15, 2.18, 2.23]}, "next_atom_beyond_those_A": 2.58, "Voronoi_volume_A3": 12.0, "Bader_charge_e": -1.17}, "top_over_its_two_ends_eV": {"r²SCAN": [0.31, 0.31]}, "top_over_the_lowest_form_eV": {"r²SCAN": 0.31}}], "lowest_route_in_any_direction": {"hops_in_a_repeat": 2, "repeat_A": 3.15, "highest_hop": 1, "migration_barrier_eV": {"r²SCAN": 0.31, "PBEsol": 0.27, "RPBE": 0.25}}}], "at_the_boundary": [{"defect": "S on a site", "searched": {"PET-MAD": {"starts": 28, "forms": 12}, "r²SCAN": {"forms": 1}}, "forms": [{"form": "A", "S": {"height_A": 0.11, "neighbours_A": {"Mo": [2.43, 2.45, 2.45, 2.61, 2.61, 2.61, 2.61]}, "next_atom_beyond_those_A": 2.9, "Voronoi_volume_A3": 13.8, "from_the_nearest_Mo_site_A": 0.13, "Bader_charge_e": -1.25}, "over_the_lowest_form_eV": {"r²SCAN": 0.0}}], "lowest_form_over_the_lowest_state_of_S_here_eV": {"r²SCAN": 0.38, "PBEsol": 0.25, "RPBE": 0.39}}, {"defect": "S in place of Mo, with one Mo vacancy", "searched": {"PET-MAD": {"starts": 284, "forms": 298, "paths": 614}, "r²SCAN": {"forms": 25, "paths": 13, "further_tops_looked_at": 16}}, "forms": [{"form": "A", "S": {"height_A": 1.1, "neighbours_A": {"Mo": [2.33, 2.4, 2.41, 2.44, 2.45, 2.57, 2.63]}, "next_atom_beyond_those_A": 2.96, "Voronoi_volume_A3": 13.4, "from_the_nearest_Mo_site_A": 1.05, "Bader_charge_e": -1.22}, "emptiest_Mo_site_before_it_was_emptied": {"height_A": 1.94, "neighbours_A": {"Mo": [2.55, 2.64, 2.66, 2.7, 2.7, 2.79, 3.1, 3.1, 3.13, 3.19, 3.19, 3.21, 3.21]}, "next_atom_beyond_those_A": 4.03, "Voronoi_volume_A3": 16.7}, "nearest_atom_to_that_site_now_A": 1.46, "S_to_that_A": 2.79, "host_atoms_well_off_their_sites": 2, "over_the_lowest_form_eV": {"r²SCAN": 0.0}}, {"form": "B", "S": {"height_A": 0.12, "neighbours_A": {"Mo": [2.42, 2.48, 2.48, 2.58, 2.58, 2.63, 2.64, 2.77, 2.94]}, "next_atom_beyond_those_A": 3.21, "Voronoi_volume_A3": 13.7, "from_the_nearest_Mo_site_A": 0.16, "Bader_charge_e": -1.22}, "emptiest_Mo_site_before_it_was_emptied": {"height_A": 0.08, "neighbours_A": {"Mo": [2.55, 2.6, 2.64, 2.67, 2.67, 2.67, 2.67, 2.96, 2.97, 3.07, 3.07]}, "next_atom_beyond_those_A": 4.21, "Voronoi_volume_A3": 15.1}, "nearest_atom_to_that_site_now_A": 2.15, "S_to_that_A": 4.45, "over_the_lowest_form_eV": {"r²SCAN": 0.03}}, {"form": "C", "S": {"height_A": 1.3, "neighbours_A": {"Mo": [2.4, 2.48, 2.53, 2.57, 2.58, 2.58, 2.62]}, "next_atom_beyond_those_A": 3.0, "Voronoi_volume_A3": 14.8, "from_the_nearest_Mo_site_A": 0.11, "Bader_charge_e": -1.17}, "emptiest_Mo_site_before_it_was_emptied": {"height_A": 1.94, "neighbours_A": {"Mo": [2.55, 2.64, 2.66, 2.7, 2.7, 2.79, 3.1, 3.1, 3.13, 3.19, 3.19, 3.21, 3.21]}, "next_atom_beyond_those_A": 4.03, "Voronoi_volume_A3": 16.7}, "nearest_atom_to_that_site_now_A": 1.43, "S_to_that_A": 3.24, "host_atoms_well_off_their_sites": 1, "over_the_lowest_form_eV": {"r²SCAN": 0.04}}, {"form": "D", "S": {"height_A": 0.13, "neighbours_A": {"Mo": [2.39, 2.43, 2.48, 2.53, 2.54, 2.61, 2.61, 2.86, 2.97]}, "next_atom_beyond_those_A": 3.2, "Voronoi_volume_A3": 13.4, "from_the_nearest_Mo_site_A": 0.12, "Bader_charge_e": -1.24}, "emptiest_Mo_site_before_it_was_emptied": {"height_A": 1.47, "neighbours_A": {"Mo": [2.63, 2.64, 2.67, 2.67, 2.68, 2.68, 2.73, 2.85, 3.07, 3.17, 3.17, 3.29, 3.29]}, "next_atom_beyond_those_A": 4.32, "Voronoi_volume_A3": 15.7}, "nearest_atom_to_that_site_now_A": 2.3, "S_to_that_A": 4.53, "over_the_lowest_form_eV": {"r²SCAN": 0.35}}, {"form": "E", "S": {"height_A": 1.6, "neighbours_A": {"Mo": [2.29, 2.31, 2.38, 2.38, 2.39, 2.47]}, "next_atom_beyond_those_A": 3.17, "Voronoi_volume_A3": 13.5, "from_the_nearest_Mo_site_A": 1.33, "Bader_charge_e": -1.2}, "emptiest_Mo_site_before_it_was_emptied": {"height_A": 1.94, "neighbours_A": {"Mo": [2.55, 2.64, 2.66, 2.7, 2.7, 2.79, 3.1, 3.1, 3.13, 3.19, 3.19, 3.21, 3.21]}, "next_atom_beyond_those_A": 4.03, "Voronoi_volume_A3": 16.7}, "nearest_atom_to_that_site_now_A": 1.52, "S_to_that_A": 5.82, "host_atoms_well_off_their_sites": 2, "over_the_lowest_form_eV": {"r²SCAN": 0.42}}, {"form": "F", "S": {"height_A": 0.3, "neighbours_A": {"Mo": [2.37, 2.4, 2.42, 2.45, 2.46, 2.57]}, "next_atom_beyond_those_A": 3.03, "Voronoi_volume_A3": 14.8, "from_the_nearest_Mo_site_A": 1.09, "Bader_charge_e": -1.19}, "emptiest_Mo_site_before_it_was_emptied": {"height_A": 1.94, "neighbours_A": {"Mo": [2.55, 2.64, 2.66, 2.7, 2.7, 2.79, 3.1, 3.1, 3.13, 3.19, 3.19, 3.21, 3.21]}, "next_atom_beyond_those_A": 4.03, "Voronoi_volume_A3": 16.7}, "nearest_atom_to_that_site_now_A": 1.61, "S_to_that_A": 1.96, "host_atoms_well_off_their_sites": 3, "over_the_lowest_form_eV": {"r²SCAN": 0.72}}, {"form": "G", "S": {"height_A": 1.54, "neighbours_A": {"Mo": [2.42, 2.52, 2.52, 2.59, 2.6, 2.6, 2.62, 2.9]}, "next_atom_beyond_those_A": 3.34, "Voronoi_volume_A3": 14.8, "from_the_nearest_Mo_site_A": 0.22, "Bader_charge_e": -1.14}, "emptiest_Mo_site_before_it_was_emptied": {"height_A": 0.08, "neighbours_A": {"Mo": [2.55, 2.6, 2.64, 2.67, 2.67, 2.67, 2.67, 2.96, 2.97, 3.07, 3.07]}, "next_atom_beyond_those_A": 4.21, "Voronoi_volume_A3": 15.1}, "nearest_atom_to_that_site_now_A": 2.21, "S_to_that_A": 4.27, "over_the_lowest_form_eV": {"r²SCAN": 0.93}}], "lowest_form_over_the_lowest_state_of_S_here_eV": {"r²SCAN": 1.89, "PBEsol": 1.71, "RPBE": 1.76}, "main_hops": [{"hop": 1, "between_forms": ["F", "E"], "atoms_that_move_A": [["Mo", 1.61], ["S", 1.59]], "S_at_the_top": {"height_A": 1.54, "neighbours_A": {"Mo": [2.36, 2.37, 2.37, 2.41, 2.48, 2.48]}, "next_atom_beyond_those_A": 3.13, "Voronoi_volume_A3": 14.2, "Bader_charge_e": -1.17}, "top_over_its_two_ends_eV": {"r²SCAN": [0.34, 0.64]}, "top_over_the_lowest_form_eV": {"r²SCAN": 1.06}}, {"hop": 2, "between_forms": ["G", "D"], "atoms_that_move_A": [["S", 4.36]], "S_at_the_top": {"height_A": 0.06, "neighbours_A": {"Mo": [2.23, 2.25, 2.4, 2.56, 2.59]}, "next_atom_beyond_those_A": 3.09, "Voronoi_volume_A3": 16.2, "Bader_charge_e": -1.11}, "top_over_its_two_ends_eV": {"r²SCAN": [0.93, 1.51]}, "top_over_the_lowest_form_eV": {"r²SCAN": 1.86}}], "lowest_route_along_[1-10]": {"hops_in_a_repeat": 18, "repeat_A": {"[1-10]": 4.46, "[22-1]": 0.0}, "highest_hop": 1, "migration_barrier_eV": {"r²SCAN": 1.06, "PBEsol": 1.09, "RPBE": 0.96}}, "lowest_route_along_[22-1]": {"hops_in_a_repeat": 11, "repeat_A": {"[1-10]": 2.23, "[22-1]": 4.73}, "highest_hop": 2, "migration_barrier_eV": {"r²SCAN": 1.86, "PBEsol": 2.01, "RPBE": 1.72}}}, {"defect": "S as an interstitial, or on a site beside an interstitial Mo atom", "searched": {"PET-MAD": {"starts": 187, "forms": 65, "paths": 1795}, "r²SCAN": {"forms": 20, "paths": 10, "further_tops_looked_at": 63}}, "forms": [{"form": "A", "S": {"height_A": 0.09, "neighbours_A": {"Mo": [2.34, 2.42, 2.44, 2.44, 2.44, 2.51, 2.63]}, "next_atom_beyond_those_A": 3.27, "Voronoi_volume_A3": 14.0, "from_the_nearest_Mo_site_A": 1.57, "Bader_charge_e": -1.17}, "host_atoms_well_off_their_sites": 1, "over_the_lowest_form_eV": {"r²SCAN": 0.0}}, {"form": "B", "S": {"height_A": 0.1, "neighbours_A": {"Mo": [2.35, 2.42, 2.43, 2.44, 2.45, 2.5, 2.62]}, "next_atom_beyond_those_A": 3.28, "Voronoi_volume_A3": 14.0, "from_the_nearest_Mo_site_A": 1.57, "Bader_charge_e": -1.17}, "host_atoms_well_off_their_sites": 1, "over_the_lowest_form_eV": {"r²SCAN": 0.01}}, {"form": "C", "S": {"height_A": 0.14, "neighbours_A": {"Mo": [2.33, 2.38, 2.39, 2.39, 2.39, 2.44, 2.46]}, "next_atom_beyond_those_A": 3.3, "Voronoi_volume_A3": 12.5, "from_the_nearest_Mo_site_A": 2.07, "Bader_charge_e": -1.27}, "over_the_lowest_form_eV": {"r²SCAN": 0.32}}, {"form": "D", "S": {"height_A": 1.51, "neighbours_A": {"Mo": [2.22, 2.28, 2.42, 2.42, 2.46, 2.65]}, "next_atom_beyond_those_A": 2.82, "Voronoi_volume_A3": 13.3, "from_the_nearest_Mo_site_A": 1.21, "Bader_charge_e": -1.19}, "host_atoms_well_off_their_sites": 1, "over_the_lowest_form_eV": {"r²SCAN": 1.12}}, {"form": "E", "S": {"height_A": 0.2, "neighbours_A": {"Mo": [2.39, 2.42, 2.46, 2.59, 2.59, 2.72, 2.73, 2.93]}, "next_atom_beyond_those_A": 3.22, "Voronoi_volume_A3": 14.4, "from_the_nearest_Mo_site_A": 0.12, "Bader_charge_e": -1.19}, "Mo_atom_farthest_off_a_site": {"height_A": 1.17, "neighbours_A": {"Mo": [2.46, 2.47, 2.49, 2.65, 2.65, 2.68, 2.68]}, "next_atom_beyond_those_A": 2.96, "Voronoi_volume_A3": 14.8, "from_the_nearest_Mo_site_A": 1.39}, "S_to_that_A": 4.18, "host_atoms_well_off_their_sites": 2, "over_the_lowest_form_eV": {"r²SCAN": 2.29}}], "lowest_form_over_the_lowest_state_of_S_here_eV": {"r²SCAN": 0.0, "PBEsol": 0.0, "RPBE": 0.0}, "main_hops": [{"hop": 1, "between_forms": ["D", "B"], "atoms_that_move_A": [["S", 2.09], ["Mo", 1.13]], "S_at_the_top": {"height_A": 1.0, "neighbours_A": {"Mo": [2.22, 2.25, 2.34, 2.38, 2.43]}, "next_atom_beyond_those_A": 2.98, "Voronoi_volume_A3": 14.1, "Bader_charge_e": -1.11}, "top_over_its_two_ends_eV": {"r²SCAN": [0.2, 1.31]}, "top_over_the_lowest_form_eV": {"r²SCAN": 1.32}}, {"hop": 2, "between_forms": ["one that isn't listed", "one that isn't listed"], "atoms_that_move_A": [["Mo", 2.05], ["Mo", 1.18], ["Mo", 1.16]], "Mo_at_the_top": {"height_A": 0.27, "neighbours_A": {"Mo": [2.4, 2.44, 2.44, 2.5, 2.68, 2.79, 2.92], "S": [2.64]}, "next_atom_beyond_those_A": 3.25, "Voronoi_volume_A3": 14.6, "Bader_charge_e": -0.1}, "top_over_the_lowest_form_eV": {"r²SCAN": 3.06}}, {"hop": 3, "between_forms": ["one that isn't listed", "one that isn't listed"], "atoms_that_move_A": [["Mo", 2.27], ["Mo", 1.48], ["Mo", 1.22]], "Mo_at_the_top": {"height_A": 0.83, "neighbours_A": {"Mo": [2.38, 2.47, 2.48, 2.64, 2.84, 2.96], "S": [2.45]}, "next_atom_beyond_those_A": 3.03, "Voronoi_volume_A3": 15.3, "Bader_charge_e": 0.06}, "top_over_the_lowest_form_eV": {"r²SCAN": 3.11}}, {"hop": 4, "between_forms": ["E", "C"], "atoms_that_move_A": [["Mo", 2.41], ["S", 2.36], ["Mo", 1.66], ["Mo", 1.29]], "S_at_the_top": {"height_A": 0.08, "neighbours_A": {"Mo": [2.27, 2.33, 2.34, 2.46, 2.71, 2.73, 2.84]}, "next_atom_beyond_those_A": 3.24, "Voronoi_volume_A3": 14.2, "Bader_charge_e": -1.16}, "top_over_its_two_ends_eV": {"r²SCAN": [0.83, 2.8]}, "top_over_the_lowest_form_eV": {"r²SCAN": 3.12}}], "lowest_route_along_[1-10]": {"hops_in_a_repeat": 4, "repeat_A": {"[1-10]": 4.46, "[22-1]": 0.0}, "highest_hop": 1, "migration_barrier_eV": {"r²SCAN": 1.32, "PBEsol": 1.28, "RPBE": 1.21}}, "lowest_route_along_[22-1]": {"hops_in_a_repeat": 9, "repeat_A": {"[1-10]": 2.23, "[22-1]": 4.73}, "highest_hop": 4, "migration_barrier_eV": {"r²SCAN": 3.12, "PBEsol": 3.06, "RPBE": 2.93}}}], "result": {"in the perfect crystal": {"carried_in_r²SCAN_by": "S as an interstitial, or on a site beside an interstitial Mo atom", "activation_energy_eV": {"r²SCAN": 2.89, "PBEsol": 3.12, "RPBE": 2.75}}, "along [1-10]": {"carried_in_r²SCAN_by": "S as an interstitial, or on a site beside an interstitial Mo atom", "activation_energy_eV": {"r²SCAN": 1.32, "PBEsol": 1.28, "RPBE": 1.21}}, "along [22-1]": {"carried_in_r²SCAN_by": "S as an interstitial, or on a site beside an interstitial Mo atom", "activation_energy_eV": {"r²SCAN": 3.12, "PBEsol": 3.06, "RPBE": 2.93}}, "segregation_energy_eV_negative_if_bound": {"r²SCAN": -2.85, "PBEsol": -2.54, "RPBE": -2.55}, "easiest_top_over_the_lowest_state_in_the_perfect_crystal_eV": {"r²SCAN": -1.52, "PBEsol": -1.26, "RPBE": -1.34}, "easiest_direction_less_the_perfect_crystal_eV": {"r²SCAN": -1.57, "PBEsol": -1.83, "RPBE": -1.54}, "agreement": "The methods agree on the sign. In r²SCAN, PBEsol and RPBE the activation energy is lower along the boundary. They span 0.29 eV, or 16% of the largest.", "with_the_segregation_energy_counted": {"about": "That difference plus the segregation energy is the change in the activation energy of the flux of S, while it's dilute and in equilibrium with the perfect crystal. A strongly bound one soon fills its sites, and then gains less.", "easiest_direction_less_the_perfect_crystal_eV": {"r²SCAN": -4.41, "PBEsol": -4.38, "RPBE": -4.09}, "agreement": "The methods agree on the sign. In r²SCAN, PBEsol and RPBE that flux has a lower activation energy along the boundary. They span 0.32 eV, or 7% of the largest."}, "log10_rates": {"about": "The common logarithm of (kT/h) exp(−E/kT), per second, with that activation energy as E. The prefactor is assumed, and entropies and correlation are left out, so it may be off by a few powers of ten.", "at_100_C": {"easiest direction": {"r²SCAN": -4.9, "PBEsol": -4.4, "RPBE": -3.5, "spread": 1.4}, "perfect crystal": {"r²SCAN": -26.1, "PBEsol": -29.2, "RPBE": -24.3, "spread": 4.9}}, "at_400_C": {"easiest direction": {"r²SCAN": 3.3, "PBEsol": 3.6, "RPBE": 4.1, "spread": 0.8}, "perfect crystal": {"r²SCAN": -8.5, "PBEsol": -10.2, "RPBE": -7.4, "spread": 2.8}}}}, "structures": {"of": "S as an interstitial, or on a site beside an interstitial Mo atom, at the boundary, relaxed in r²SCAN", "cell_A": [[8.9117, 0.0, 0.0], [0.0, 9.4523, 0.0], [0.0, 0.0, 27.2938]], "boundary_at_z_A": 13.65, "symbols": "Mo Mo Mo Mo Mo Mo Mo Mo Mo Mo Mo Mo Mo Mo Mo Mo Mo Mo Mo Mo Mo Mo Mo Mo Mo Mo Mo Mo Mo Mo Mo Mo Mo Mo Mo Mo Mo Mo Mo Mo Mo Mo Mo Mo Mo Mo Mo Mo Mo Mo Mo Mo Mo Mo Mo Mo Mo Mo Mo Mo Mo Mo Mo Mo Mo Mo Mo Mo Mo Mo Mo Mo Mo Mo Mo Mo Mo Mo Mo Mo Mo Mo Mo Mo Mo Mo Mo Mo Mo Mo Mo Mo Mo Mo Mo Mo Mo Mo Mo Mo Mo Mo Mo Mo Mo Mo Mo Mo Mo Mo Mo Mo Mo Mo Mo Mo Mo Mo Mo Mo Mo Mo Mo Mo Mo Mo Mo Mo Mo Mo Mo Mo Mo Mo Mo Mo Mo Mo Mo Mo Mo Mo Mo Mo S", "lowest_form_A": [[1.11, 3.7, 0.08], [1.11, 1.07, 0.3], [-1.11, 3.19, 1.47], [3.34, 0.53, 25.36], [-1.11, 3.08, 26.03], [5.57, 3.7, 0.08], [5.57, 1.07, 0.3], [3.34, 3.19, 1.47], [7.8, 0.53, 25.36], [3.34, 3.08, 26.03], [3.34, 8.43, 0.08], [3.34, 5.8, 0.3], [1.11, 7.92, 1.47], [5.57, 5.26, 25.36], [1.11, 7.8, 26.03], [7.8, 8.43, 0.08], [7.8, 5.8, 0.3], [5.57, 7.92, 1.47], [10.03, 5.26, 25.36], [5.57, 7.8, 26.03], [3.34, 0.62, 2.08], [1.11, 2.65, 2.85], [1.12, 0.06, 3.55], [3.34, 2.12, 4.34], [1.12, 4.24, 5.03], [1.12, 1.61, 5.79], [-1.11, 3.72, 6.5], [3.35, 1.08, 7.3], [1.12, 3.19, 8.0], [1.12, 0.56, 8.74], [-1.11, 2.67, 9.47], [3.36, 0.02, 10.26], [1.13, 2.15, 10.97], [-1.12, 4.16, 11.68], [3.36, 1.66, 12.37], [1.13, 0.97, 13.75], [1.11, 3.64, 13.9], [3.35, 1.59, 15.14], [-1.12, 4.11, 15.78], [1.12, 2.08, 16.54], [1.11, 4.65, 17.24], [-1.12, 2.6, 18.03], [1.11, 0.49, 18.76], [1.12, 3.11, 19.49], [3.34, 1.0, 20.2], [-1.12, 3.64, 20.99], [1.11, 1.53, 21.7], [1.11, 4.15, 22.45], [3.34, 2.02, 23.16], [-1.12, 4.68, 23.95], [1.11, 2.56, 24.66], [7.8, 0.62, 2.08], [5.57, 2.66, 2.85], [5.57, 0.06, 3.55], [7.8, 2.12, 4.33], [5.57, 4.24, 5.03], [5.57, 1.61, 5.79], [3.35, 3.72, 6.51], [7.8, 1.08, 7.29], [5.57, 3.19, 8.01], [5.57, 0.56, 8.74], [3.34, 2.67, 9.47], [7.81, 0.03, 10.24], [5.58, 2.15, 10.97], [3.34, 4.19, 11.75], [7.86, 1.64, 12.37], [5.62, 1.15, 13.74], [5.53, 3.73, 13.95], [7.84, 1.58, 15.13], [3.32, 4.13, 15.71], [5.57, 2.09, 16.54], [5.56, 4.66, 17.24], [3.34, 2.6, 18.03], [5.56, 0.49, 18.76], [5.56, 3.11, 19.49], [7.79, 1.0, 20.2], [3.34, 3.64, 20.99], [5.57, 1.53, 21.7], [5.57, 4.15, 22.44], [7.8, 2.02, 23.16], [3.34, 4.68, 23.95], [5.57, 2.56, 24.66], [5.57, 5.35, 2.08], [3.34, 7.38, 2.85], [3.34, 4.78, 3.55], [5.57, 6.85, 4.33], [3.34, 8.97, 5.03], [3.34, 6.34, 5.8], [1.12, 8.45, 6.5], [5.57, 5.8, 7.29], [3.34, 7.92, 7.99], [3.35, 5.28, 8.77], [1.12, 7.38, 9.45], [5.57, 4.72, 10.24], [3.35, 6.86, 10.94], [1.09, 8.91, 11.58], [5.58, 6.31, 12.34], [3.29, 5.84, 13.73], [4.14, 8.41, 13.74], [5.57, 6.26, 15.14], [1.08, 8.87, 15.9], [3.34, 6.8, 16.54], [3.35, 9.41, 17.25], [1.11, 7.31, 18.04], [3.34, 5.21, 18.71], [3.34, 7.83, 19.49], [5.56, 5.72, 20.2], [1.11, 8.36, 21.0], [3.34, 6.24, 21.69], [3.34, 8.87, 22.45], [5.57, 6.75, 23.16], [1.11, 9.41, 23.95], [3.34, 7.28, 24.66], [10.02, 5.35, 2.08], [7.8, 7.38, 2.85], [7.8, 4.78, 3.54], [10.03, 6.85, 4.33], [7.8, 8.97, 5.03], [7.8, 6.34, 5.79], [5.57, 8.44, 6.5], [10.03, 5.8, 7.29], [7.8, 7.91, 7.99], [7.8, 5.28, 8.75], [5.58, 7.39, 9.46], [10.02, 4.71, 10.23], [7.78, 6.85, 10.93], [5.63, 8.94, 11.64], [9.93, 6.24, 12.31], [7.75, 5.73, 13.72], [7.48, 8.36, 13.8], [9.93, 6.22, 15.17], [5.62, 8.89, 15.84], [7.77, 6.8, 16.55], [7.8, 9.41, 17.25], [5.57, 7.32, 18.04], [7.79, 5.2, 18.73], [7.79, 7.83, 19.5], [10.02, 5.72, 20.2], [5.57, 8.36, 21.0], [7.8, 6.25, 21.7], [7.8, 8.87, 22.45], [10.02, 6.75, 23.16], [5.57, 9.41, 23.95], [7.8, 7.28, 24.66], [1.83, -1.43, 13.74]], "top_of_the_easiest_route_A": [[1.11, 3.7, 0.08], [1.11, 1.07, 0.3], [-1.11, 3.19, 1.47], [3.34, 0.53, 25.36], [-1.11, 3.08, 26.03], [5.57, 3.7, 0.08], [5.57, 1.07, 0.3], [3.34, 3.19, 1.47], [7.8, 0.53, 25.36], [3.34, 3.08, 26.03], [3.34, 8.43, 0.08], [3.34, 5.8, 0.3], [1.11, 7.92, 1.47], [5.57, 5.26, 25.36], [1.11, 7.8, 26.03], [7.8, 8.43, 0.08], [7.8, 5.8, 0.3], [5.57, 7.92, 1.47], [10.03, 5.26, 25.36], [5.57, 7.8, 26.03], [3.35, 0.62, 2.07], [1.13, 2.66, 2.85], [1.14, 0.06, 3.54], [3.37, 2.12, 4.33], [1.15, 4.24, 5.03], [1.16, 1.62, 5.79], [-1.07, 3.72, 6.5], [3.39, 1.08, 7.28], [1.17, 3.19, 8.0], [1.18, 0.57, 8.73], [-1.06, 2.68, 9.46], [3.42, 0.03, 10.22], [1.18, 2.16, 10.96], [-1.06, 4.19, 11.74], [3.43, 1.6, 12.38], [1.17, 1.03, 13.75], [1.06, 3.65, 13.86], [3.33, 1.56, 15.13], [-1.15, 4.08, 15.72], [1.06, 2.07, 16.51], [1.06, 4.66, 17.21], [-1.16, 2.6, 18.02], [1.06, 0.48, 18.76], [1.07, 3.1, 19.48], [3.3, 0.99, 20.21], [-1.15, 3.63, 20.99], [1.08, 1.52, 21.71], [1.09, 4.14, 22.45], [3.32, 2.02, 23.17], [-1.12, 4.68, 23.95], [1.11, 2.56, 24.67], [7.81, 0.62, 2.07], [5.58, 2.66, 2.85], [5.59, 0.06, 3.54], [7.82, 2.12, 4.32], [5.6, 4.24, 5.03], [5.61, 1.62, 5.79], [3.38, 3.72, 6.5], [7.85, 1.09, 7.26], [5.62, 3.19, 8.0], [5.63, 0.56, 8.74], [3.41, 2.68, 9.47], [7.88, 0.05, 10.17], [5.64, 2.15, 10.97], [3.41, 4.16, 11.71], [7.88, 1.65, 12.34], [5.62, 0.94, 13.75], [5.62, 3.59, 13.59], [7.78, 1.53, 15.14], [3.26, 4.09, 15.77], [5.52, 2.08, 16.53], [5.52, 4.63, 17.28], [3.28, 2.6, 18.02], [5.52, 0.49, 18.78], [5.53, 3.1, 19.5], [7.76, 0.99, 20.21], [3.31, 3.63, 20.99], [5.54, 1.52, 21.71], [5.55, 4.14, 22.45], [7.78, 2.02, 23.16], [3.33, 4.68, 23.95], [5.56, 2.56, 24.66], [5.58, 5.35, 2.08], [3.36, 7.38, 2.85], [3.36, 4.78, 3.54], [5.6, 6.85, 4.33], [3.38, 8.97, 5.02], [3.38, 6.34, 5.79], [1.16, 8.45, 6.49], [5.62, 5.8, 7.29], [3.4, 7.91, 7.98], [3.4, 5.28, 8.76], [1.19, 7.39, 9.43], [5.63, 4.74, 10.28], [3.42, 6.85, 10.94], [1.29, 8.93, 11.6], [5.61, 6.35, 12.36], [3.33, 5.76, 13.72], [3.34, 8.39, 13.43], [5.4, 6.06, 15.19], [1.07, 8.86, 15.83], [3.27, 6.8, 16.55], [3.23, 9.42, 17.28], [1.06, 7.33, 18.03], [3.28, 5.19, 18.74], [3.29, 7.82, 19.51], [5.53, 5.71, 20.21], [1.08, 8.36, 21.0], [3.31, 6.24, 21.7], [3.32, 8.87, 22.45], [5.55, 6.75, 23.17], [1.1, 9.41, 23.95], [3.33, 7.28, 24.66], [10.04, 5.35, 2.08], [7.81, 7.38, 2.85], [7.82, 4.78, 3.54], [10.05, 6.85, 4.33], [7.83, 8.97, 5.02], [7.84, 6.34, 5.79], [5.62, 8.45, 6.5], [10.07, 5.8, 7.28], [7.85, 7.92, 7.97], [7.85, 5.28, 8.75], [5.63, 7.4, 9.45], [10.09, 4.74, 10.25], [7.88, 6.85, 10.89], [5.62, 8.92, 11.63], [10.09, 6.32, 12.32], [7.84, 5.79, 13.73], [8.12, 8.53, 12.98], [10.04, 6.32, 15.11], [5.38, 8.89, 15.98], [7.74, 6.76, 16.58], [7.76, 9.42, 17.29], [5.5, 7.3, 18.08], [7.76, 5.18, 18.74], [7.75, 7.82, 19.5], [9.98, 5.71, 20.2], [5.53, 8.36, 21.01], [7.77, 6.24, 21.7], [7.77, 8.87, 22.45], [10.01, 6.75, 23.16], [5.56, 9.41, 23.95], [7.79, 7.28, 24.66], [-2.07, -1.64, 14.65]]}, "notes_on_the_results": {"doubts": ["For S as an interstitial, or on a site beside an interstitial Mo atom, at the boundary: its highest hop along [22-1] moves 4 atoms at once, by 7.7 Å in all, in a cell only 8.9 Å wide, so its barrier may depend on that width."]}, "run_times": ["search for forms and paths on the learned potential PET-MAD, 29 runs (127 to 145 atoms): 2 to 1,830 s each on 8 vCPUs (AMD EPYC, Intel Xeon).", "search for forms and paths on the learned potential PET-MAD, 2 runs (143 to 145 atoms): 3,135 to 9,515 s each on 16 vCPUs (AMD EPYC).", "force constants on the learned potential PET-MAD, from which DFT's optimiser starts, 25 runs (143 to 145 atoms): 33 to 271 s each on 8 vCPUs (AMD EPYC, Intel Xeon).", "r²SCAN relaxations of forms, paths and saddles in the DFT code, 31 runs (143 to 145 atoms): 16 to 491 s each on one H100.", "r²SCAN single point, with a search for lower electronic states, in the DFT code, 22 runs (128 to 145 atoms): 33 to 66 s each on one H100.", "PBEsol stresses of the perfect crystal, for its lattice, in the DFT code (1 atoms): 5 s on 16 vCPUs (AMD EPYC).", "PBEsol single point, with a search for lower electronic states, in the DFT code, 13 runs (128 to 145 atoms): 20 to 31 s each on one H100.", "RPBE stresses of the perfect crystal, for its lattice, in the DFT code (1 atoms): 4 s on 16 vCPUs (AMD EPYC).", "RPBE single point, with a search for lower electronic states, in the DFT code, 13 runs (128 to 145 atoms): 16 to 29 s each on one H100.", "r²SCAN single point, with a search for lower electronic states, in the DFT code (144 atoms): 53 s on one H200.", "PBEsol single point, with a search for lower electronic states, in the DFT code (144 atoms): 33 s on one H200.", "RPBE single point, with a search for lower electronic states, in the DFT code (144 atoms): 27 s on one H200.", "r²SCAN relaxations of forms, paths and saddles in the DFT code, 3 runs (128 to 129 atoms): 614 to 1,434 s each on 8 vCPUs (AMD EPYC, AMD EPYC 9755).", "r²SCAN single point, with a search for lower electronic states, in the DFT code (128 atoms): 265 s on 16 vCPUs (AMD EPYC).", "PBEsol single point, with a search for lower electronic states, in the DFT code (128 atoms): 143 s on 16 vCPUs (AMD EPYC).", "RPBE single point, with a search for lower electronic states, in the DFT code (128 atoms): 108 s on 16 vCPUs (AMD EPYC)."]}